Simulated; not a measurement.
{"material": "P6₃/mcm Nb₅N₆(0001) on Fm-3m K₂Se(111)", "family": "metals on semiconductors and insulators", "design": {"substrate": "K2Se", "film": "Nb5N6", "fit": 1}, "method": "One abrupt interface between two stoichiometric slabs in vacuum, at 0 K, with the film strained to the substrate. Indices are on the axes of each space group's standard setting. Each crystal was relaxed beforehand in r²SCAN+rVV10 in VASP. The learned potential PET-MAD ranked its faces and endings, and with D3 chose the arrangement, and but for magnetic metals and some other magnets set the film's thinning and inner displacements and each slab's far face, which DFT holds as they are. r²SCAN+rVV10 in our DFT code (PAW, 480 eV, dipole correction) relaxed up to 6 Å on each side of the interface, and the same atoms of each slab alone, for up to three pairs of endings. The values are those of the pair with the highest work of separation less the cost of its two cuts, which is the potential's less what the bare slabs gain in DFT. Band edges are those of the unstrained bulk crystals in HSE06, plus any spin–orbit shift from r²SCAN in VASP, lined up by the atoms' potentials in each slab's middle, and followed to the interface along any field there.", "check_against_measurements": {"summary": "The barriers were compared with published measurements on 249 pairs, whatever face was measured and with a pair's two barriers related by its measured gap, and were 0.45 eV off for electrons and 0.53 for holes (root mean square), with the largest misses on wide gaps. Their differences between two substrates under one metal beat predicting none, though for electrons only narrowly without the gaps of over 5 eV, but those between two metals on one substrate didn't: they were 0.44 eV off against 0.38, though 70% of those measured at 0.2 eV or more had the right sign. The works were compared with those of 62 pairs, mostly from liquid drops on ceramics or glass and then raised by 28% (the median by which the solid metals' calculated surface energies exceed their liquids' measured surface tensions), and were 0.76 J/m² too high on average, most of all on nitrides, SiC and diamond, and their differences were worse than predicting none (1.04 against 0.54 J/m²). The dipole is unchecked. Where two metals' barriers were calculated to differ by 0.65 eV or more, the measured difference was typically a third of that, so a ranking of metals is the calculation's, and may not hold in real contacts. The 25 electron barriers that were calculated at 0.6 eV or less, with 1.5 eV or more for holes, were 0.5 eV too low on average. About a fifth of the library was added after this comparison: most of its magnets, ordered alloys and semimetals, every crystal of over 24 atoms, and those with Pr, Nd or a noble gas. Eleven electron barriers with those metals, seven of them Cr's, were then 0.77 eV off, or 0.43 without Cr on BN, which was 2.2 eV too low. Three more were stopped unfinished.", "properties": {"electron barrier": {"bar": "missed, with an error in a change of substrate of 0.63 eV, against a bar of 0.40 and 1.31 for predicting no change", "least_change_taken_as_resolved": "0.65 eV"}, "hole barrier": {"bar": "missed, with an error in a change of substrate of 0.80 eV, against a bar of 0.40 and 1.71 for predicting no change", "least_change_taken_as_resolved": "0.8 eV"}}, "failed": {"a barrier's change between two metals on one substrate": "an error of 0.44 eV, against a bar of 0.40 and 0.38 for predicting no change", "work of separation": "an error in a change of 1.04 J/m², against a bar of 0.45 and 0.54 for predicting no change"}}, "known_limit": "Against measurements of liquid metals on crystals with a gap, this method's works of separation did worse than predicting no change. They are those of ideal, clean faces, and can be many times the measured ones, above all on diamond, SiC and nitrides. Our DFT code often warns that a k-mesh, which is shifted off Γ, lacks the crystal's symmetry. For 107 bulk crystals with that warning, the HSE06 gaps were within 0.1 eV of VASP's. Its effect on the slabs is untested.", "warnings": ["Nothing tests how far the two crystals would react in time, or whether this interface could be grown. Other faces, endings or oxygen contents can give very different values."], "caution": "Some of these results are doubtful; see the notes after them.", "substrate": {"formula": "K2Se", "space_group": "Fm-3m", "lattice_lengths_A": [7.636, 7.636, 7.636], "face": "(111)", "cells_in_the_ending": 1, "outer_planes_before_relaxing": "K, Se at 1.1 Å, K at 2.2 Å", "on_the_relaxed_bare_face": "each element's outermost atom lies at a depth of 0.0 Å for K and 1.1 Å for Se", "hse06_gap_eV": 2.96, "r2scan_rvv10_gap_without_spin_orbit_coupling_eV": 2.48, "spin_orbit_coupling_included": true, "bare_ionisation_energy_eV": 3.85, "bare_electron_affinity_eV": 0.89}, "film": {"formula": "Nb5N6", "space_group": "P6_3/mcm", "lattice_lengths_A": [5.2, 5.2, 10.387], "face": "(0001)", "cells_in_the_ending": 1, "outer_planes_before_relaxing": "Nb, N₃ at 1.3 Å, Nb₃ at 2.6 Å (the cut goes through a plane of Nb₂, and leaves it partly filled, with Nb)", "on_the_relaxed_bare_face": "each element's outermost atom lies at a depth of 0.0 Å for Nb and 0.9 Å for N", "note": "The lattice lengths are the unstrained crystal's, and the bare levels the strained film's.", "bare_work_function_eV": 3.42}, "fit": "1 cell of Nb₅N₆(0001) on 1 of K₂Se(111), with [2-1-10] along [10-1], in 25.2 Å² and 48 atoms; the film is strained by +3.8% and +3.8% in the plane and −2.5% along its normal", "values": {"electron_barrier_eV": -0.3, "hole_barrier_eV": 3.26, "work_of_separation_J_per_m2": 1.61, "shortest_distance_across_A": 2.6, "interface_dipole_eV": 2.82}, "standard_errors": {"electron_barrier_eV": 0.3, "hole_barrier_eV": 0.3, "interface_dipole_eV": 0.3}, "definitions": {"electron_barrier_eV": "The substrate's conduction edge less the Fermi level.", "hole_barrier_eV": "The Fermi level less the substrate's valence edge.", "work_of_separation_J_per_m2": "The energy to part the interface into two relaxed slabs, with the film still strained.", "shortest_distance_across_A": "The shortest distance between an atom of the substrate and one of the film.", "interface_dipole_eV": "How far joining raises the film's levels against the substrate's, from where a common vacuum level puts them.", "standard_errors": "Rough allowances for tied endings, a field in a slab, charge in r²SCAN's bands or a semimetal's gap on the k-mesh. They aren't statistical, and leave out the method's own error."}, "search": ["the learned potential PET-MAD, with D3's dispersion, relaxed 32 placings, and has a work of separation of 1.91 J/m² for this one", "K₂Se ends, before relaxing and in one cell of its face, in K, Se at 1.1 Å, K at 2.2 Å", "Nb₅N₆ ends, before relaxing and in one cell of its face, in Nb, N₃ at 1.3 Å, Nb₃ at 2.6 Å (the cut goes through a plane of Nb₂, and leaves it partly filled, with Nb)"], "other_endings": [], "bonding": "shortest distance across 2.60 Å (Nb–Se, the film's atom first); contacts within 1.17 times their covalent radii and 0.7 Å of both atoms' shortest: Nb–Se 4.0 per nm² at 2.60 Å, N–K 11.9 per nm² at 2.76–2.77 Å", "structure": {"cell_A": [[5.4, 0.0, 0.0], [-2.7, 4.676, 0.0], [0.0, 0.0, 50.4]], "symbols": "K Se K K Se K K Se K K Se K K Se K Nb N N N Nb Nb Nb N N N Nb Nb N N N Nb Nb Nb N N N Nb Nb N N N Nb Nb Nb N N N Nb", "substrate_atoms": 15, "positions_from_the_learned_potential_A": [[2.7, 1.56, 7.46], [0.0, 3.12, 8.53], [0.01, 0.01, 9.66], [-0.0, 3.12, 11.85], [-0.0, 0.0, 12.95], [2.7, 1.56, 14.06], [-0.0, 0.0, 16.26], [2.7, 1.56, 17.36], [-0.0, 3.12, 18.46], [2.7, 1.56, 20.67], [0.0, 3.12, 21.77], [2.7, 4.67, 22.64], [0.02, 3.09, 25.02], [2.72, 4.64, 25.89], [2.72, 1.51, 27.25], [2.72, 4.62, 42.94], [1.86, 3.13, 42.11], [-0.96, 4.64, 42.11], [4.55, 1.44, 42.12], [3.67, 3.0, 40.8], [0.83, 4.61, 40.8], [0.95, 1.59, 40.8], [4.5, 1.44, 39.51], [1.88, 3.08, 39.51], [-0.93, 4.67, 39.51], [2.71, 1.51, 38.27], [2.71, 4.62, 38.27], [3.66, 0.01, 37.04], [3.54, 3.07, 37.04], [0.94, 1.44, 37.04], [1.77, 3.06, 35.74], [-0.87, 1.56, 35.74], [-0.85, 4.59, 35.74], [3.54, 3.08, 34.43], [0.94, 1.44, 34.44], [3.66, 0.01, 34.44], [2.71, 4.62, 33.2], [2.71, 1.51, 33.2], [1.88, 3.08, 31.96], [-0.93, 4.67, 31.96], [4.49, 1.45, 31.96], [-1.73, 3.01, 30.68], [0.84, 4.61, 30.68], [0.94, 1.58, 30.68], [4.55, 1.44, 29.34], [1.86, 3.12, 29.34], [-0.95, 4.64, 29.35], [2.72, 4.63, 28.47]], "relaxed_positions_A": [[2.7, 1.56, 7.46], [0.0, 3.12, 8.53], [0.01, 0.01, 9.66], [0.0, 3.12, 11.85], [0.0, 0.0, 12.95], [2.7, 1.56, 14.06], [0.0, 0.0, 16.26], [2.7, 1.56, 17.36], [0.0, 3.12, 18.46], [2.7, 1.56, 20.67], [0.0, 3.12, 21.77], [2.7, 4.67, 22.69], [0.01, 3.09, 25.02], [2.71, 4.64, 25.95], [2.72, 1.52, 27.34], [2.72, 4.63, 43.03], [1.87, 3.14, 42.2], [-0.96, 4.65, 42.2], [4.55, 1.45, 42.2], [3.67, 3.01, 40.88], [0.84, 4.62, 40.88], [0.95, 1.6, 40.88], [4.5, 1.45, 39.6], [1.88, 3.09, 39.59], [-0.93, 4.68, 39.6], [2.72, 1.52, 38.36], [2.72, 4.63, 38.35], [3.66, 0.02, 37.12], [3.55, 3.08, 37.12], [0.94, 1.45, 37.12], [1.77, 3.07, 35.82], [-0.87, 1.57, 35.82], [-0.85, 4.6, 35.82], [3.55, 3.09, 34.52], [0.94, 1.45, 34.52], [3.66, 0.02, 34.52], [2.7, 4.63, 33.22], [2.71, 1.51, 33.35], [1.87, 3.09, 32.05], [-0.93, 4.69, 32.05], [4.5, 1.46, 32.05], [-1.72, 3.02, 30.76], [0.83, 4.61, 30.76], [0.94, 1.61, 30.76], [4.54, 1.44, 29.42], [1.87, 3.12, 29.42], [-0.96, 4.65, 29.42], [2.71, 4.63, 28.55]], "largest_force_eV_per_A": 0.065}, "notes_on_the_results": {"warnings": ["The Fermi level has reached r²SCAN's own conduction band, whose carriers hold it back, so the barriers are less sure. The edges are read just behind the relaxed atoms.", "A negative barrier's size isn't reliable, since the edges were corrected after the charge had settled, and the k-mesh misses the band's extremum. It means that there is little or no barrier, and that the other is about the gap."]}, "run_times": ["structure search with the learned potential PET-MAD and D3 (48 atoms): 90 s on 16 vCPUs (AMD EPYC).", "r²SCAN+rVV10 potentials and edges of a bulk crystal in our DFT code (3 atoms): 5 s on 16 vCPUs (AMD EPYC).", "HSE06 band edges of a bulk crystal in our DFT code (3 atoms): 11 s on 16 vCPUs (AMD EPYC).", "r²SCAN+rVV10 relaxation of a slab in our DFT code, 2 runs (15 to 48 atoms): 42 to 221 s each on 16 vCPUs (Intel Xeon).", "r²SCAN+rVV10 single point of a slab in our DFT code, 2 runs (15 to 48 atoms): 30 to 195 s each on 16 vCPUs (Intel Xeon).", "r²SCAN+rVV10 relaxation of a slab in our DFT code (33 atoms): 274 s on 16 vCPUs (Intel Xeon).", "r²SCAN+rVV10 single point of a slab in our DFT code (33 atoms): 178 s on 16 vCPUs (Intel Xeon)."]}